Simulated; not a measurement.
{"property": "nucleation of a metal on a surface: a small cluster", "metal": "Co", "atoms": 2, "substrate": "bare InP(110)", "series": ["Co clusters on bare InP(110), by the number of atoms", "Clusters of 2 atoms on bare InP(110), by the metal", "Clusters of 2 Co atoms, by the substrate"], "slab": "The slab was cut from the bulk crystal, with 5 atomic layers and a bare, relaxed back. The lowest 2 are held. Its cell has 60 atoms.", "method": "Plane-wave PAW DFT, with a dipole correction, a 2×2 k-mesh shifted off Γ and 0.03 eV of Gaussian smearing, from which the energies are extrapolated to none. r²SCAN+rVV10 (cutoff 510 eV) chose the structures. PBEsol (420 eV) and rev-vdW-DF2 (420 eV) relaxed those again wherever they give a value, with no wider search. All are on r²SCAN+rVV10's lattice. HSE06+D3(BJ) (420 eV) gives single points on r²SCAN+rVV10's structures. In the DFT code each final energy had a search for lower electronic states with collinear spins, which doesn't try every magnetic order. There is no spin–orbit, zero-point or thermal term, and no vibrations were calculated. The free atom is in each method's lowest state, which needn't be the real atom's.", "search": "The learned potentials PET-MAD-S v1.6.0 and PET-OMat-S v1.0.0 (with D3) and a third one relaxed 486 random, grown and altered starts, some of them as deep as the lone adatom, and any that split or came within 4.3 Å of its periodic image was dropped. r²SCAN+rVV10 at 450 eV on a 1×1 k-mesh shifted off Γ began to relax 16 of their low structures, and went on with 4, of which 1 had the full settings. A potential also chose some of the relaxations' steps, but every structure here ends on DFT's own forces (at most 0.06 eV/Å, or 0.08 in the other relaxed methods). The lone adatom was relaxed from a structure that another search had found. In PBEsol and rev-vdW-DF2 the lone adatom is a lower one, at another site or spin than the one that is printed, from a separate search for its diffusion in the same cell. The clusters had no such search, so that is left out of the agreement on the binding's sign.", "definitions": "On the learned potentials most of this metal's clusters break bonds of this surface, so flat and heaped ones aren't compared. The energies are of the lowest structure that was met by relaxing clusters onto the surface, and include any reaction, so the binding against free atoms is only a lower bound. A positive binding is a gain.", "known_errors": "This method missed our own marks against measurements. In r²SCAN+rVV10, dimers' binding on metals had a median error of 47% (0.09 eV; always guessing the measured median gives 34%), too strong in 6 of 14, with the right sign in 10 of 11 changes over 0.1 eV. Lone atoms' binding, nearly all on metals, had a median error of 26% (0.53 eV; always guessing the measured median gives 15%), too strong in 21 of 26, with the right sign in 48 of 62 changes over 0.1 eV. Whether the flat cluster of six is the lower gave the observed wetting in 50 of 59 pairs, and wrongly said 'wets' in 9 and 'does not wet' in 0, while guessing that metals alone are wetted gets 50. No nitride, silica or passivated face was among these. A search of twice the effort from another seed, on 5 random pairs of this sort, ended over 0.1 eV lower for 3 of 10 structures and as much higher for 1 (by at most 0.6 eV, or 4% of that one's binding against free atoms).", "doubts": ["Some of these results are doubtful; see the notes after them."], "energies_eV": {"binding per atom, against lone adatoms": {"r²SCAN+rVV10": 0.2, "PBEsol": 0.57, "rev-vdW-DF2": 0.39, "HSE06+D3(BJ)": -0.16}, "energy per atom over the bulk metal": {"r²SCAN+rVV10": 1.15, "PBEsol": 0.77, "rev-vdW-DF2": 0.72}, "binding per atom, against free atoms": {"r²SCAN+rVV10": 3.74, "PBEsol": 5.05, "rev-vdW-DF2": 4.45, "HSE06+D3(BJ)": 2.65}}, "agreement_on_the_sign": {"binding per atom, against lone adatoms": "the methods disagree"}, "structures_in_r²SCAN+rVV10": {"surface_cell_ang": [[12.49, 0.0], [0.0, 11.77]], "lowest": {"shape": "a line", "distances_between_neighbours_ang": [2.5], "each_atom's_nearest_in_the_slab_ang": ["P 2.25, P 2.30, P 2.33, In 2.54", "P 2.13, P 2.14, P 2.15"], "heights_over_the_clean_slab's_highest_atom_but_H_ang": [-1.61, -0.63], "slab_bonds_parted": {"In–P": 2}, "largest_move_of_a_slab_atom_but_H_ang": 2.68, "bader_charge_e": 0.34, "atoms'_Hirshfeld_moments_muB": [1.5, 0.4], "moment_of_the_cell_muB": 2.0, "highest_filled_and_lowest_empty_level_on_the_mesh_from_the_vacuum_eV": [-4.6, -3.83], "binding_within_the_cluster_lifted_off_and_frozen_eV": 1.77, "binding_of_that_frozen_cluster_to_the_slab_eV": 5.71, "distance_to_its_periodic_image_ang": 10.5, "atoms_from_its_middle_ang": ["Co 1.05 -0.47 -0.49", "Co -1.05 0.47 0.49"], "nearest_slab_atoms_ang": ["P -1.07 -0.99 -1.06", "P -2.90 1.41 1.01", "P 0.87 1.34 0.91", "P 3.12 -1.25 -1.20", "In 0.98 -2.92 -1.16", "In -1.06 -1.46 2.16", "In 3.30 0.64 0.55"]}}, "states_in_HSE06+D3(BJ)": {"lowest": {"moment_of_the_cell_muB": 0.0, "highest_filled_and_lowest_empty_level_on_the_mesh_from_the_vacuum_eV": [-4.34, -3.39]}, "clean slab": {"band_edges_from_the_vacuum_on_a_2x2_mesh_through_Gamma_eV": [-5.6, -3.9]}}, "lone_adatom": {"binding_against_the_free_atom_eV": {"r²SCAN+rVV10": 3.54, "PBEsol": 4.48, "rev-vdW-DF2": 4.06, "HSE06+D3(BJ)": 2.81}, "in_r²SCAN+rVV10": {"each_atom's_nearest_in_the_slab_ang": ["P 2.28, P 2.29, P 2.29"], "heights_over_the_clean_slab's_highest_atom_but_H_ang": [-0.62], "slab_bonds_parted": {"In–P": 2}, "largest_move_of_a_slab_atom_but_H_ang": 2.93, "bader_charge_e": 0.49, "atoms'_Hirshfeld_moments_muB": [2.2], "moment_of_the_cell_muB": 3.0, "highest_filled_and_lowest_empty_level_on_the_mesh_from_the_vacuum_eV": [-4.89, -3.91]}}, "free_atom's_unpaired_electrons": {"r²SCAN+rVV10": 3.0, "PBEsol": 3.0, "rev-vdW-DF2": 3.0, "HSE06+D3(BJ)": 3.0}, "bulk_metal_cohesive_energy_eV": {"r²SCAN+rVV10": 4.89, "PBEsol": 5.82, "rev-vdW-DF2": 5.17}, "fcc_Co_over_the_hcp_that_is_the_reference_eV": {"r²SCAN+rVV10": -0.04, "PBEsol": 0.02, "rev-vdW-DF2": 0.02}, "clean_slab_in_r²SCAN+rVV10": {"band_edges_from_the_vacuum_on_a_2x2_mesh_through_Gamma_eV": [-5.41, -4.07]}, "notes_on_the_results": {"doubts": ["The lone adatom lies 0.6 Å below the slab's highest atom but H, and so in the surface or a hollow of it.", "An atom of the lowest cluster lies 1.6 Å below the slab's highest atom but H, and so in the surface or a hollow of it.", "On the learned potentials, bonds of the slab parted under 53% of the clusters of four that were let down on it. Such structures are many, so a lower one may well have been missed, for the lone adatom too.", "The program questioned the state or energy of the lowest cluster in HSE06+D3(BJ) (dispersion_reference_change)."]}, "run_times": ["relaxations with a learned potential, and not DFT, 3 runs (61 to 62 atoms): 6 to 10 s each on one shared H100.", "search for a cluster's structures on the learned potential PET-MAD-S v1.6.0, 2 runs (61 to 62 atoms): 217 to 742 s each on 8 vCPUs (AMD EPYC, Intel Xeon).", "search for a cluster's structures on the learned potential PET-OMat-S v1.0.0, 2 runs (61 to 62 atoms): 156 to 584 s each on 8 vCPUs (AMD EPYC, Intel Xeon).", "r²SCAN+rVV10 points of a first look at a cluster, in the DFT code, 10 runs (61 to 62 atoms): 103 to 362 s each on 8 vCPUs (AMD EPYC, AMD EPYC 9755, Intel Xeon).", "r²SCAN+rVV10 points of a first look at a cluster (first steps chosen on PET-MAD-S v1.6.0, corrected to them), in the DFT code, 3 runs (61 to 62 atoms): 142 to 344 s each on 8 vCPUs (AMD EPYC, AMD EPYC 9755).", "r²SCAN+rVV10 points of a first look at a cluster (first steps chosen on PET-OMat-S v1.0.0, corrected to them), in the DFT code, 3 runs (61 to 62 atoms): 136 to 1,413 s each on 8 vCPUs (AMD EPYC, AMD EPYC 9755, Intel Xeon).", "r²SCAN+rVV10 points that relax a cluster (first steps chosen on PET-OMat-S v1.0.0, corrected to them), in the DFT code (62 atoms): 123 s on 8 vCPUs (Intel Xeon).", "r²SCAN+rVV10 points that relax a cluster, with the search for lower states (first steps chosen on PET-OMat-S v1.0.0, corrected to them), in the DFT code (62 atoms): 583 s on 16 vCPUs (Intel Xeon).", "search for a cluster's structures at the lone adatom's depth, on the learned potential PET-MAD-S v1.6.0, 2 runs (62 atoms): 108 to 171 s each on 16 vCPUs (AMD EPYC, Intel Xeon).", "search for a cluster's structures at the lone adatom's depth, on the learned potential PET-OMat-S v1.0.0, 2 runs (62 atoms): 92 to 127 s each on 16 vCPUs (Intel Xeon).", "r²SCAN+rVV10 points of a first look at a cluster (first steps chosen on PET-MAD-S v1.6.0, corrected to them), in the DFT code, 4 runs (62 atoms): 18 to 31 s each on one H100.", "r²SCAN+rVV10 points of a first look at a cluster (first steps chosen on PET-OMat-S v1.0.0, corrected to them), in the DFT code, 4 runs (62 atoms): 18 to 37 s each on one H100.", "r²SCAN+rVV10 points that relax a cluster (first steps chosen on PET-OMat-S v1.0.0, corrected to them), in the DFT code, 2 runs (62 atoms): 14 to 31 s each on one H100.", "r²SCAN+rVV10 points that relax a cluster (first steps chosen on PET-MAD-S v1.6.0, corrected to them), in the DFT code (62 atoms): 22 s on one H100.", "PBEsol points that relax a cluster, with the search for lower states (first steps chosen on PET-OMat-S v1.0.0, corrected to them), in the DFT code (62 atoms): 168 s on 16 vCPUs (AMD EPYC 9R45).", "rev-vdW-DF2 points that relax a cluster, with the search for lower states (first steps chosen on PET-OMat-S v1.0.0, corrected to them), in the DFT code (62 atoms): 211 s on 16 vCPUs (AMD EPYC).", "HSE06+D3(BJ) single point of a cluster on its slab, with the search for lower states, in the DFT code, 2 runs (61 to 62 atoms): 2,394 to 5,635 s each on 32 vCPUs (AMD EPYC 9755).", "r²SCAN+rVV10 single points of a cluster lifted off its slab, with the search for lower states, in the DFT code (2 atoms): 501 s on 8 vCPUs (AMD EPYC 9755).", "r²SCAN+rVV10 relaxation of a clean slab (60 atoms): 79 s on 16 vCPUs (AMD EPYC).", "test of whether clusters break a slab's bonds, on the learned potential PET-MAD-S v1.6.0 (64 atoms): 166 s on 4 vCPUs (AMD EPYC).", "test of whether clusters break a slab's bonds, on the learned potential PET-OMat-S v1.0.0 (64 atoms): 106 s on 4 vCPUs (AMD EPYC).", "drawing of a cluster's random starts, 5 runs (61 to 63 atoms): 2 to 3 s each on 4 vCPUs (AMD EPYC).", "r²SCAN+rVV10 points that relax a cluster, in the DFT code, 3 runs (61 atoms): 96 to 139 s each on 8 vCPUs (AMD EPYC 9755).", "r²SCAN+rVV10 points that relax a cluster (first steps chosen on PET-MAD-S v1.6.0, corrected to them), in the DFT code (61 atoms): 162 s on 8 vCPUs (AMD EPYC 9755).", "r²SCAN+rVV10 points that relax a cluster, with the search for lower states, in the DFT code, 2 runs (61 atoms): 356 to 900 s each on 16 vCPUs (AMD EPYC, Intel Xeon).", "PBEsol relaxation of a clean slab, 2 runs (60 atoms): 11 to 75 s each on 16 vCPUs (AMD EPYC).", "PBEsol points that relax a cluster, with the search for lower states, in the DFT code (61 atoms): 403 s on 16 vCPUs (Intel Xeon).", "rev-vdW-DF2 relaxation of a clean slab, 2 runs (60 atoms): 16 to 112 s each on 16 vCPUs (AMD EPYC).", "rev-vdW-DF2 points that relax a cluster, with the search for lower states, in the DFT code (61 atoms): 912 s on 16 vCPUs (Intel Xeon).", "r²SCAN+rVV10 points that relax a cluster, with the search for lower states, in the DFT code (61 atoms): 31 s on one H100.", "PBEsol points that relax a cluster, with the search for lower states, in the DFT code (61 atoms): 39 s on one H100.", "rev-vdW-DF2 points that relax a cluster, with the search for lower states, in the DFT code (61 atoms): 31 s on one H100.", "HSE06+D3(BJ) single point of a cluster on its slab, with the search for lower states, in the DFT code (61 atoms): 66 s on one H100.", "r²SCAN+rVV10 single point of a clean slab, with the search for lower states, in the DFT code (60 atoms): 176 s on 16 vCPUs (Intel Xeon 6975P-C).", "r²SCAN+rVV10 states of a free atom in the DFT code (1 atoms): 152 s on 8 vCPUs (AMD EPYC).", "r²SCAN+rVV10 relaxation of a bulk metal in the DFT code, 2 runs (1 to 2 atoms): 13 to 14 s each on 8 vCPUs (AMD EPYC).", "r²SCAN+rVV10 single point of a clean slab, for its band edges, in the DFT code (60 atoms): 10 s on one H200.", "PBEsol single point of a clean slab, with the search for lower states, in the DFT code (60 atoms): 40 s on 16 vCPUs (AMD EPYC).", "PBEsol states of a free atom in the DFT code (1 atoms): 26 s on 8 vCPUs (AMD EPYC).", "PBEsol relaxation of a bulk metal in the DFT code, 2 runs (1 to 2 atoms): 9 to 10 s each on 8 vCPUs (AMD EPYC).", "rev-vdW-DF2 single point of a clean slab, with the search for lower states, in the DFT code (60 atoms): 50 s on 16 vCPUs (AMD EPYC).", "rev-vdW-DF2 states of a free atom in the DFT code (1 atoms): 109 s on 8 vCPUs (AMD EPYC).", "rev-vdW-DF2 relaxation of a bulk metal in the DFT code, 2 runs (1 to 2 atoms): 8 to 12 s each on 8 vCPUs (AMD EPYC).", "HSE06+D3(BJ) single point of a clean slab, with the search for lower states, in the DFT code (60 atoms): 35 s on one H200.", "HSE06+D3(BJ) states of a free atom in the DFT code (1 atoms): 49 s on 8 vCPUs (AMD EPYC).", "HSE06+D3(BJ) single point of a clean slab, for its band edges, in the DFT code (60 atoms): 12 s on one H200."]}